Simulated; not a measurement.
{"formula": "LaNi5Sn2", "space_group": "Immm", "property": "plasma frequency and Fermi velocity", "method": {"name": "r²SCAN", "program": "The DFT code and BoltzTraP2 26.3.1", "known_error": "In our tests on 28 metals, its plasma frequencies missed the measured ones by 13% in the median and were mostly too high, most of all in the magnets Fe and FeSn, at 1.7 and 2.6 times the measured."}, "notes": ["BoltzTraP2 interpolated the bands from 645 irreducible k-points. The sums over the Fermi surface are at 300 K, without spin–orbit coupling. The plasma frequency is Drude's, unscreened. All electrons are taken to have one mean free path λ, which isn't calculated. Correlations that make electrons heavier are left out."], "values": {"plasma_frequency_eV": 3.29, "rms_fermi_velocity_1e5_m_per_s": 2.78, "resistivity_times_mean_free_path_1e-16_ohm_m2": 14.0, "lowest_plasma_frequency_eV": 2.83, "highest_plasma_frequency_eV": 3.95, "resistivity_times_mean_free_path_along_best_axis_1e-16_ohm_m2": 9.86, "resistivity_times_mean_free_path_along_worst_axis_1e-16_ohm_m2": 17.9}, "structure": {"cell": {"a": 3.919, "b": 6.438, "c": 10.516}, "sites": [["La", "2a", 0, 0, 0], ["Ni", "2d", 0.5, 0, 0.5], ["Ni", "8l", 0, 0.1836, 0.3856], ["Sn", "4j", 0.5, 0, 0.2611]], "relaxed_in": "r²SCAN", "starting_structure": "a guess, made by putting other elements into a known structure and scaling its cell"}, "ground_state": {"method": "r²SCAN", "program": "dft", "energy_above_hull_meV_per_atom": 148, "magnetic_order": "none"}, "notes_on_the_results": {"notes": ["The plasma frequency is 3.95 eV along a, 2.97 along b and 2.83 along c, with a root mean square of 3.29. On their own k-mesh, these sums have 0.89 states per eV and atom at the Fermi level.", "The resistivity times λ is 9.86 × 10⁻¹⁶ Ω m² along a, 17.7 along b and 17.9 along c, with a harmonic mean of 14.0."]}, "run_times": {"this_property": ["r²SCAN single point with band energies (8 atoms, 320 k-points, bands at 98 k-points): 21 s on 4 vCPUs (AMD EPYC).", "r²SCAN single point with band energies, 4 runs (8 atoms, 320 k-points): from 12 s (bands at 320 k-points) to 19 s (bands at 645 k-points) on 16 vCPUs (AMD EPYC), summing to 59 s.", "BoltzTraP2, band interpolation and Boltzmann transport, 3 runs (8 atoms, 7 bands): from 4 s (98 irreducible k-points) to 5 s (645 irreducible k-points) on 4 vCPUs (AMD EPYC), summing to 13 s.", "Together these used 18 vCPU-minutes."]}}